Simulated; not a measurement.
{"formula": "Ca2Zn3In", "space_group": "Cm", "property": "plasma frequency and Fermi velocity", "method": {"name": "r²SCAN", "program": "The DFT code and BoltzTraP2 26.3.1", "known_error": "In our tests on 28 metals, its plasma frequencies missed the measured ones by 13% in the median and were mostly too high, most of all in the magnets Fe and FeSn, at 1.7 and 2.6 times the measured."}, "notes": ["BoltzTraP2 interpolated the bands from 1166 irreducible k-points. The sums over the Fermi surface are at 300 K, without spin–orbit coupling. The plasma frequency is Drude's, unscreened. All electrons are taken to have one mean free path λ, which isn't calculated. Correlations that make electrons heavier are left out."], "values": {"plasma_frequency_eV": 4.23, "rms_fermi_velocity_1e5_m_per_s": 6.12, "resistivity_times_mean_free_path_1e-16_ohm_m2": 18.4, "lowest_plasma_frequency_eV": 3.35, "highest_plasma_frequency_eV": 4.79, "resistivity_times_mean_free_path_along_best_axis_1e-16_ohm_m2": 14.6, "resistivity_times_mean_free_path_along_worst_axis_1e-16_ohm_m2": 25.3}, "structure": {"cell": {"a": 10.709, "b": 4.577, "c": 7.409, "beta": 132.61}, "sites": [["Ca", "2a", 0, 0, 0], ["Ca", "2a", 0.091, 0, 0.5953], ["Zn", "2a", 0.3699, 0, 0.1823], ["Zn", "2a", 0.3948, 0, 0.5985], ["Zn", "2a", 0.7101, 0, 0.0149], ["In", "2a", 0.7088, 0, 0.4044]], "relaxed_in": "r²SCAN", "starting_structure": "a guess, made by putting other elements into another crystal's structure, and relaxing or resizing it with learned potentials"}, "ground_state": {"method": "r²SCAN", "program": "dft", "energy_above_hull_meV_per_atom": 7, "magnetic_order": "none"}, "notes_on_the_results": {"notes": ["The plasma frequency is 4.79 eV along b, 4.43 normal to the bc plane and 3.35 along c, with a root mean square of 4.23. On their own k-mesh, these sums have 0.41 states per eV and atom at the Fermi level.", "The resistivity times λ is 14.6 × 10⁻¹⁶ Ω m² along b, 18.3 at 2° from the normal to the bc plane and 25.3 at 2° from c, with a harmonic mean of 18.4."]}, "run_times": {"this_property": ["r²SCAN single point with band energies (6 atoms, 360 k-points, bands at 157 k-points): 38 s on 4 vCPUs (AMD EPYC).", "r²SCAN single point with band energies, 4 runs (6 atoms, 360 k-points): from 13 s (bands at 428 k-points) to 25 s (bands at 1,166 k-points) on 16 vCPUs (AMD EPYC), summing to 68 s.", "BoltzTraP2, band interpolation and Boltzmann transport, 3 runs (6 atoms, 4 bands): from 12 s (428 irreducible k-points) to 15 s (1,166 irreducible k-points) on 4 vCPUs (AMD EPYC), summing to 40 s.", "Together these used 23 vCPU-minutes."]}}